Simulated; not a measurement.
{"material": "R-3 MnTiO₃(0001) on Fm-3m CsH(111)", "family": "junctions of semiconductors and insulators", "design": {"substrate": "CsH", "film": "MnTiO3", "fit": 1}, "method": "One abrupt interface between two stoichiometric slabs in vacuum, at 0 K, with the film strained to the substrate. Indices are on the axes of each space group's standard setting. Each crystal was relaxed beforehand in r²SCAN+rVV10 in VASP. The learned potential PET-MAD ranked its faces and endings, and with D3 chose the arrangement, and but for magnetic metals and some other magnets set the film's thinning and inner displacements and each slab's far face, which DFT holds as they are. r²SCAN+rVV10 in our DFT code (PAW, 480 eV, dipole correction) relaxed up to 6 Å on each side of the interface, and the same atoms of each slab alone, for up to three pairs of endings. The values are those of the pair with the highest work of separation less the cost of its two cuts, which is the potential's less what the bare slabs gain in DFT. Band edges are those of the unstrained bulk crystals in HSE06, plus any spin–orbit shift from r²SCAN in VASP, lined up by the atoms' potentials in each slab's middle, and followed to the interface along any field there.", "check_against_measurements": {"summary": "The valence offsets were compared with published measurements on 103 pairs, whatever face was measured, and the conduction offsets on 40, many of them derived from measured gaps. They were 0.91 and 0.93 eV off (root mean square). Half of the valence offsets were within 0.38 eV, but 19 missed by over 1 eV, and the worst by 3.9 eV. Sorted afterwards, those with a face that is said to be made neutral by a partly filled plane, or with a warning of a field, did no better than predicting no change, and those with a gap of over 6 eV were about 1.2 eV off. The work and the dipole are unchecked. About a fifth of the library was added after this comparison: most of its magnets, ordered alloys and semimetals, every crystal of over 24 atoms, and those with Pr, Nd or a noble gas.", "properties": {"valence offset": {"bar": "missed, with a mean error in a change of 0.92 eV, against a bar of 0.35 and 1.76 for predicting no change", "least_change_taken_as_resolved": "0.95 eV"}, "conduction offset": {"bar": "missed, with a mean error in a change of 0.70 eV, against a bar of 0.35 and 1.42 for predicting no change", "least_change_taken_as_resolved": "0.95 eV"}}}, "known_limit": "Our DFT code often warns that a k-mesh, which is shifted off Γ, lacks the crystal's symmetry. For 107 bulk crystals with that warning, the HSE06 gaps were within 0.1 eV of VASP's. Its effect on the slabs is untested.", "warnings": ["HSE06 can miss a magnet's gap by over 1 eV. It makes those of iron(III)'s and chromium(III)'s oxides too wide, and those of manganese(II)'s compounds too narrow.", "Nothing tests how far the two crystals would react in time, or whether this interface could be grown. Other faces, endings or oxygen contents can give very different values."], "caution": "Some of these results are doubtful; see the notes after them.", "substrate": {"formula": "CsH", "space_group": "Fm-3m", "lattice_lengths_A": [6.315, 6.315, 6.315], "face": "(111)", "cells_in_the_ending": 2, "outer_planes_before_relaxing": "Cs, H₂ at 1.8 Å", "on_the_relaxed_bare_face": "each element's outermost atom lies at a depth of 0.0 Å for Cs and 1.3 Å for H", "hse06_gap_eV": 3.22, "r2scan_rvv10_gap_without_spin_orbit_coupling_eV": 2.56, "spin_orbit_coupling_included": true, "bare_ionisation_energy_eV": 2.34, "bare_electron_affinity_eV": -0.89}, "film": {"formula": "MnTiO3", "space_group": "R-3", "lattice_lengths_A": [5.113, 5.113, 14.144], "face": "(0001)", "cells_in_the_ending": 1, "outer_planes_before_relaxing": "Mn, O₃ at 0.9 Å, Ti at 1.7 Å, Ti at 2.3 Å", "on_the_relaxed_bare_face": "each element's outermost atom lies at a depth of 0.0 Å for Mn, 0.3 Å for O and 1.2 Å for Ti", "space_group_note": "The group is that without the spins. The cell was relaxed in a magnetic order of lower symmetry.", "note": "The lattice lengths are the unstrained crystal's, and the bare levels the strained film's.", "hse06_gap_eV": 3.36, "r2scan_rvv10_gap_without_spin_orbit_coupling_eV": 1.86, "spin_orbit_coupling_included": false, "bare_ionisation_energy_eV": 5.44, "bare_electron_affinity_eV": 2.09}, "fit": "3 cells of MnTiO₃(0001) on 4 of CsH(111), with [01-10] along [10-1], in 69.1 Å² and 160 atoms; the film is strained by +0.8% and +0.8% in the plane and −0.4% along its normal", "values": {"valence_offset_eV": -1.66, "conduction_offset_eV": -1.52, "work_of_separation_J_per_m2": 0.66, "shortest_distance_across_A": 1.74, "interface_dipole_eV": 1.45, "alignment": "staggered (type II), with the lower conduction edge in MnTiO₃ and the higher valence edge in CsH"}, "standard_errors": {}, "definitions": {"valence_offset_eV": "The film's valence edge less the substrate's.", "conduction_offset_eV": "The film's conduction edge less the substrate's.", "work_of_separation_J_per_m2": "The energy to part the interface into two relaxed slabs, with the film still strained.", "shortest_distance_across_A": "The shortest distance between an atom of the substrate and one of the film.", "interface_dipole_eV": "How far joining raises the film's levels against the substrate's, from where a common vacuum level puts them."}, "search": ["the learned potential PET-MAD, with D3's dispersion, relaxed 32 placings, and has a work of separation of 0.80 J/m² for this one", "CsH(111) is made neutral by a partly filled outer plane, and ends, before relaxing and in 2 cells of its face, in Cs, H₂ at 1.8 Å", "MnTiO₃ ends, before relaxing and in one cell of its face, in Mn, O₃ at 0.9 Å, Ti at 1.7 Å, Ti at 2.3 Å", "the potential has no spin, and was given Mg in place of Mn"], "other_endings": [], "bonding": "shortest distance across 1.74 Å (Mn–H, the film's atom first); contacts within 1.17 times their covalent radii and 0.7 Å of both atoms' shortest: Mn–H 1.4 per nm² at 1.74 Å, O–Cs 8.7 per nm² at 2.96–3.50 Å, Mn–Cs 1.4 per nm² at 3.62 Å", "magnetism": ["bulk MnTiO₃ is antiferromagnetic, with 4.4 µB on Mn, which came lowest from 8 collinear starts in VASP's r²SCAN before it was relaxed, though another nearly ties with it; longer and non-collinear orders weren't tried, and the real crystal's may differ", "in our DFT code's spheres, which differ from VASP's, its magnetic atoms nearest the interface have 3.6 to 3.8 µB on Mn, against 3.8 µB on Mn at the bare face; inside the slab they have 4.1 µB on Mn", "MnTiO₃'s cells are counted as magnetic ones, and its slab's moments needn't cancel", "with spins started as in the bulk, the joined cell has 0.0 µB, and its parts 0.0"], "moments_of_the_structures_atoms_bohr_magnetons": [0.0, -0.0, -0.0, 0.0, 0.0, -0.0, -0.0, 0.0, 0.0, -0.0, -0.0, -0.0, -0.0, -0.0, -0.0, -0.0, -0.0, 0.02, -0.0, -0.0, 0.0, -0.0, -0.0, 0.0, 0.0, -0.0, -0.0, 0.0, 0.0, -0.0, -0.0, -0.0, 0.0, -0.0, -0.0, -0.0, -0.0, -0.0, -0.0, -0.0, 3.76, 0.03, 0.03, 0.03, 0.05, 0.01, 0.02, 0.02, 0.02, -3.96, 4.05, 0.0, 0.0, 0.0, -0.04, 0.02, -0.0, -0.0, -0.0, -4.06, 4.06, 0.0, 0.0, 0.0, -0.01, 0.02, -0.0, -0.0, -0.01, -4.06, 4.06, -0.0, -0.03, -0.01, -0.0, -0.04, -0.03, -0.04, -0.02, -3.81, 3.76, 0.03, 0.03, 0.03, 0.05, 0.01, 0.02, 0.02, 0.02, -3.96, 4.05, 0.0, 0.0, 0.0, -0.04, 0.02, -0.0, -0.0, -0.0, -4.06, 4.06, 0.0, 0.0, 0.0, -0.01, 0.02, -0.0, -0.01, -0.0, -4.06, 4.02, -0.01, -0.0, -0.03, -0.0, -0.04, -0.04, -0.02, -0.03, -3.83, 3.76, 0.03, 0.03, 0.03, 0.05, 0.01, 0.02, 0.02, 0.02, -3.96, 4.05, 0.0, 0.0, 0.0, -0.04, 0.02, -0.0, -0.0, -0.0, -4.06, 4.06, 0.0, 0.0, 0.0, -0.02, 0.02, -0.01, -0.0, -0.0, -4.06, 4.01, -0.03, -0.01, -0.0, -0.01, -0.04, -0.02, -0.03, -0.04, -3.55], "structure": {"cell_A": [[-8.93, 0.0, 0.0], [4.465, -7.734, 0.0], [0.0, 0.0, 50.4]], "symbols": "Cs H H Cs Cs H H Cs Cs H H Cs Cs H H Cs Cs H H Cs Cs H H Cs Cs H H Cs Cs H H Cs Cs H H Cs Cs H H Cs Mn O O O Ti Ti O O O Mn Mn O O O Ti Ti O O O Mn Mn O O O Ti Ti O O O Mn Mn O O O Ti Ti O O O Mn Mn O O O Ti Ti O O O Mn Mn O O O Ti Ti O O O Mn Mn O O O Ti Ti O O O Mn Mn O O O Ti Ti O O O Mn Mn O O O Ti Ti O O O Mn Mn O O O Ti Ti O O O Mn Mn O O O Ti Ti O O O Mn Mn O O O Ti Ti O O O Mn", "substrate_atoms": 40, "positions_from_the_learned_potential_A": [[-4.77, -2.79, 6.94], [-4.31, -7.63, 8.76], [-2.53, -4.08, 8.28], [-2.17, -1.27, 10.06], [-4.5, -5.18, 10.54], [-4.41, -2.54, 12.18], [-0.08, -2.64, 12.1], [0.0, 0.0, 13.95], [-2.23, -3.87, 13.95], [-2.23, -1.29, 15.77], [-4.47, -5.16, 15.77], [-4.47, -2.58, 17.6], [-0.0, -2.58, 17.6], [-4.5, -7.66, 19.41], [-2.29, -3.9, 19.15], [-2.22, -1.42, 20.99], [-4.84, -5.19, 21.97], [-4.33, -3.15, 24.62], [0.14, -2.55, 22.21], [-1.2, -3.46, 24.62], [-2.53, -6.66, 6.94], [-6.55, -3.77, 8.76], [-4.76, -0.21, 8.28], [0.06, -5.13, 10.06], [-6.74, -1.31, 10.54], [-2.17, -6.41, 12.18], [2.15, -6.5, 12.1], [2.23, -3.87, 13.95], [-4.47, 0.0, 13.95], [-0.0, -5.16, 15.77], [-6.7, -1.29, 15.77], [-2.23, -6.44, 17.6], [2.23, -6.44, 17.6], [-6.51, -3.77, 19.41], [-4.46, -0.07, 19.17], [0.01, -5.14, 20.88], [-6.71, -0.95, 21.24], [-2.12, -6.04, 22.82], [1.73, -6.83, 22.61], [-0.22, -7.68, 24.67], [-4.45, -3.34, 43.46], [-4.41, -5.23, 43.22], [-1.65, -5.0, 43.23], [-2.82, -7.51, 43.23], [2.99, -5.92, 42.44], [-2.96, -5.92, 41.92], [-4.51, -6.65, 41.07], [1.65, -6.79, 41.07], [-6.02, -4.31, 41.07], [-4.45, -3.34, 40.14], [2.99, -5.92, 39.57], [-1.39, -5.24, 38.68], [-3.15, -7.61, 38.68], [-4.33, -4.9, 38.68], [-2.96, -5.92, 37.86], [-4.45, -3.34, 37.3], [-1.55, -6.6, 36.48], [-4.25, -6.8, 36.48], [-3.08, -4.35, 36.48], [3.0, -5.92, 35.59], [-2.96, -5.92, 34.87], [1.58, -5.24, 33.98], [-4.64, -5.03, 33.98], [3.11, -7.48, 33.98], [-4.45, -3.34, 33.16], [3.0, -5.92, 32.6], [1.43, -6.6, 31.78], [-5.74, -4.22, 31.78], [-4.56, -6.93, 31.78], [-2.98, -5.91, 30.89], [-4.45, -3.34, 30.27], [-4.36, -5.22, 29.4], [-1.52, -5.09, 29.3], [-2.97, -7.59, 29.28], [3.05, -5.89, 28.46], [-2.96, -5.89, 27.96], [-4.49, -6.58, 27.2], [1.64, -6.85, 27.22], [-6.0, -4.3, 27.26], [0.03, -0.74, 27.71], [0.02, -0.76, 43.46], [0.06, -2.66, 43.22], [-6.11, -2.42, 43.23], [1.64, -4.93, 43.23], [-1.47, -3.34, 42.44], [1.5, -3.34, 41.92], [-0.04, -4.07, 41.07], [-2.82, -4.21, 41.07], [-1.55, -1.73, 41.07], [0.02, -0.76, 40.14], [-1.47, -3.34, 39.57], [-5.86, -2.66, 38.68], [1.31, -5.03, 38.68], [0.14, -2.32, 38.68], [1.51, -3.34, 37.86], [0.02, -0.76, 37.3], [-6.01, -4.02, 36.48], [0.21, -4.22, 36.48], [-7.54, -1.78, 36.48], [-1.47, -3.34, 35.59], [1.51, -3.34, 34.87], [-2.88, -2.66, 33.98], [-0.18, -2.45, 33.98], [-1.35, -4.9, 33.98], [0.02, -0.76, 33.16], [-1.47, -3.34, 32.6], [-3.03, -4.02, 31.78], [-1.28, -1.64, 31.78], [-0.1, -4.35, 31.78], [1.52, -3.32, 30.89], [0.02, -0.76, 30.41], [0.07, -2.49, 29.29], [-6.12, -2.46, 29.41], [1.49, -5.0, 29.29], [-1.5, -3.3, 28.49], [1.53, -3.33, 27.97], [-0.01, -4.03, 27.22], [-2.83, -4.2, 27.23], [-1.6, -1.76, 27.2], [0.04, -5.89, 27.83], [0.02, -5.92, 43.46], [-4.41, -0.08, 43.22], [2.82, -7.58, 43.23], [-2.82, -2.35, 43.23], [-5.94, -0.76, 42.44], [-2.96, -0.76, 41.92], [-4.51, -1.49, 41.07], [-7.28, -1.63, 41.07], [-1.55, -6.89, 41.07], [0.02, -5.92, 40.14], [-5.94, -0.76, 39.57], [-1.39, -0.08, 38.68], [-3.15, -2.45, 38.68], [0.14, -7.48, 38.68], [-2.96, -0.76, 37.86], [0.02, -5.92, 37.3], [-1.55, -1.44, 36.48], [-4.25, -1.64, 36.48], [1.39, -6.93, 36.48], [-5.94, -0.76, 35.59], [-2.96, -0.76, 34.87], [-7.35, -0.08, 33.98], [-0.18, -7.61, 33.98], [-5.82, -2.32, 33.98], [0.02, -5.92, 33.16], [-5.93, -0.76, 32.6], [-7.5, -1.44, 31.78], [-1.28, -6.8, 31.78], [-4.56, -1.78, 31.78], [-2.95, -0.78, 30.9], [0.02, -5.92, 30.45], [0.08, -7.67, 29.32], [2.97, -7.67, 29.28], [-2.85, -2.33, 29.42], [-5.94, -0.8, 28.48], [-2.96, -0.77, 27.99], [-4.49, -1.52, 27.25], [-7.23, -1.67, 27.19], [-1.57, -6.87, 27.23], [-4.47, -3.35, 26.45]], "relaxed_positions_A": [[-4.77, -2.79, 6.94], [-4.31, -7.63, 8.76], [-2.53, -4.08, 8.28], [-2.17, -1.27, 10.06], [-4.5, -5.18, 10.54], [-4.41, -2.54, 12.18], [-0.08, -2.64, 12.1], [0.0, 0.0, 13.95], [-2.23, -3.87, 13.95], [-2.23, -1.29, 15.77], [-4.47, -5.16, 15.77], [-4.47, -2.58, 17.6], [0.0, -2.58, 17.6], [-4.51, -7.66, 19.44], [-2.31, -3.92, 19.35], [-2.17, -1.36, 20.99], [-4.81, -5.27, 21.8], [-4.34, -3.16, 24.67], [0.19, -2.44, 22.51], [-1.28, -3.76, 24.56], [-2.53, -6.66, 6.94], [-6.55, -3.77, 8.76], [-4.76, -0.21, 8.28], [0.06, -5.13, 10.06], [-6.74, -1.31, 10.54], [-2.17, -6.41, 12.18], [2.15, -6.5, 12.1], [2.23, -3.87, 13.95], [-4.47, 0.0, 13.95], [0.0, -5.16, 15.77], [-6.7, -1.29, 15.77], [-2.23, -6.44, 17.6], [2.23, -6.44, 17.6], [-6.59, -3.75, 19.48], [-4.42, -0.01, 19.28], [0.03, -5.12, 20.96], [-6.73, -0.98, 21.07], [-2.14, -6.13, 22.9], [1.72, -6.84, 22.8], [-0.38, -7.85, 24.58], [-4.45, -3.33, 43.59], [-4.41, -5.22, 43.35], [-1.65, -4.99, 43.35], [-2.82, -7.5, 43.36], [2.99, -5.91, 42.57], [-2.96, -5.91, 42.05], [-4.51, -6.64, 41.2], [1.65, -6.78, 41.2], [-6.02, -4.3, 41.2], [-4.45, -3.33, 40.27], [2.99, -5.91, 39.7], [-1.39, -5.23, 38.81], [-3.15, -7.6, 38.81], [-4.33, -4.89, 38.81], [-2.96, -5.91, 37.98], [-4.45, -3.33, 37.43], [-1.55, -6.59, 36.61], [-4.25, -6.79, 36.61], [-3.08, -4.34, 36.61], [3.0, -5.91, 35.71], [-2.96, -5.91, 35.0], [1.58, -5.23, 34.11], [-4.64, -5.02, 34.11], [3.11, -7.47, 34.11], [-4.45, -3.33, 33.29], [3.0, -5.91, 32.73], [1.43, -6.59, 31.91], [-5.74, -4.21, 31.91], [-4.56, -6.92, 31.91], [-2.97, -5.92, 31.02], [-4.45, -3.33, 30.29], [-4.38, -5.24, 29.43], [-1.57, -5.02, 29.36], [-2.84, -7.5, 29.41], [3.03, -5.92, 28.48], [-2.96, -5.87, 28.05], [-4.48, -6.56, 27.21], [1.71, -6.88, 27.21], [-6.02, -4.29, 27.28], [0.02, -0.73, 26.89], [0.02, -0.75, 43.59], [0.06, -2.65, 43.35], [-6.11, -2.41, 43.35], [1.64, -4.92, 43.36], [-1.47, -3.33, 42.57], [1.5, -3.33, 42.05], [-0.04, -4.06, 41.2], [-2.82, -4.2, 41.2], [-1.55, -1.72, 41.2], [0.02, -0.75, 40.27], [-1.47, -3.33, 39.7], [-5.86, -2.65, 38.81], [1.31, -5.02, 38.81], [0.14, -2.31, 38.81], [1.51, -3.33, 37.98], [0.02, -0.75, 37.43], [-6.01, -4.01, 36.61], [0.21, -4.21, 36.61], [-7.54, -1.77, 36.61], [-1.47, -3.33, 35.71], [1.51, -3.33, 35.0], [-2.88, -2.65, 34.11], [-0.18, -2.44, 34.11], [-1.35, -4.89, 34.11], [0.02, -0.75, 33.29], [-1.47, -3.33, 32.73], [-3.03, -4.01, 31.91], [-1.28, -1.63, 31.91], [-0.1, -4.34, 31.91], [1.5, -3.31, 31.02], [0.02, -0.75, 30.31], [0.07, -2.62, 29.42], [-6.14, -2.43, 29.43], [1.56, -4.98, 29.34], [-1.47, -3.3, 28.51], [1.55, -3.32, 28.05], [-0.01, -3.95, 27.22], [-2.83, -4.21, 27.27], [-1.61, -1.76, 27.2], [0.06, -5.89, 27.58], [0.02, -5.91, 43.59], [-4.41, -0.07, 43.35], [2.82, -7.57, 43.35], [-2.82, -2.34, 43.36], [-5.94, -0.75, 42.57], [-2.96, -0.75, 42.05], [-4.51, -1.48, 41.2], [-7.28, -1.62, 41.2], [-1.55, -6.88, 41.2], [0.02, -5.91, 40.27], [-5.94, -0.75, 39.7], [-1.39, -0.07, 38.81], [-3.15, -2.44, 38.81], [0.14, -7.47, 38.81], [-2.96, -0.75, 37.98], [0.02, -5.91, 37.43], [-1.55, -1.43, 36.61], [-4.25, -1.63, 36.61], [1.39, -6.92, 36.61], [-5.94, -0.75, 35.71], [-2.96, -0.75, 35.0], [-7.35, -0.07, 34.11], [-0.18, -7.6, 34.11], [-5.82, -2.31, 34.11], [0.02, -5.91, 33.29], [-5.93, -0.75, 32.73], [-7.5, -1.43, 31.91], [-1.28, -6.79, 31.91], [-4.56, -1.77, 31.91], [-2.94, -0.75, 31.02], [0.02, -5.91, 30.4], [0.06, -7.73, 29.37], [2.84, -7.59, 29.4], [-2.82, -2.32, 29.44], [-5.95, -0.76, 28.5], [-2.97, -0.79, 28.06], [-4.48, -1.5, 27.28], [-7.23, -1.66, 27.2], [-1.62, -6.88, 27.22], [-4.47, -3.36, 26.39]], "largest_force_eV_per_A": 0.07}, "notes_on_the_results": {"warnings": ["CsH's bare levels, and so the dipole, are those of its partly filled plane, and may be far from a real surface's. So may the line-up, where the crystals hardly bond.", "The joined cell has rearranged, moving an atom of H in CsH by 1.7 Å and an atom of Mn in MnTiO₃ by 1.3 Å, and another search could end elsewhere."]}, "run_times": ["structure search with the learned potential PET-MAD and D3 (160 atoms): 575 s on 16 vCPUs (AMD EPYC).", "r²SCAN+rVV10 potentials and edges of a bulk crystal in our DFT code, 2 runs (2 to 10 atoms): 3 to 14 s each on 16 vCPUs (AMD EPYC).", "HSE06 band edges of a bulk crystal in our DFT code, 2 runs (2 to 10 atoms): 4 to 20 s each on 16 vCPUs (AMD EPYC).", "r²SCAN+rVV10 relaxation of a slab in our DFT code, 3 runs (40 to 160 atoms): 41 to 1,727 s each on 16 vCPUs (Intel Xeon).", "r²SCAN+rVV10 single point of a slab in our DFT code (160 atoms): 267 s on 60 vCPUs (Intel Xeon).", "r²SCAN+rVV10 single point of a slab in our DFT code, 2 runs (40 to 120 atoms): 44 to 319 s each on 16 vCPUs (Intel Xeon)."]}